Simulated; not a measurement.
{"material": "Fm-3m Rh(100) on Fm-3m SrSe(100)", "family": "metals on semiconductors and insulators", "design": {"substrate": "SrSe", "film": "Rh", "fit": 1}, "method": "One abrupt interface between two stoichiometric slabs in vacuum, at 0 K, with the film strained to the substrate. Indices are on the axes of each space group's standard setting. Each crystal was relaxed beforehand in r²SCAN+rVV10 in VASP. The learned potential PET-MAD ranked its faces and endings, and with D3 chose the arrangement, and but for magnetic metals and some other magnets set the film's thinning and inner displacements and each slab's far face, which DFT holds as they are. r²SCAN+rVV10 in our DFT code (PAW, 480 eV, dipole correction) relaxed up to 6 Å on each side of the interface, and the same atoms of each slab alone, for up to three pairs of endings. The values are those of the pair with the highest work of separation less the cost of its two cuts, which is the potential's less what the bare slabs gain in DFT. Band edges are those of the unstrained bulk crystals in HSE06, plus any spin–orbit shift from r²SCAN in VASP, lined up by the atoms' potentials in each slab's middle, and followed to the interface along any field there.", "check_against_measurements": {"summary": "The barriers were compared with published measurements on 249 pairs, whatever face was measured and with a pair's two barriers related by its measured gap, and were 0.45 eV off for electrons and 0.53 for holes (root mean square), with the largest misses on wide gaps. Their differences between two substrates under one metal beat predicting none, though for electrons only narrowly without the gaps of over 5 eV, but those between two metals on one substrate didn't: they were 0.44 eV off against 0.38, though 70% of those measured at 0.2 eV or more had the right sign. The works were compared with those of 62 pairs, mostly from liquid drops on ceramics or glass and then raised by 28% (the median by which the solid metals' calculated surface energies exceed their liquids' measured surface tensions), and were 0.76 J/m² too high on average, most of all on nitrides, SiC and diamond, and their differences were worse than predicting none (1.04 against 0.54 J/m²). The dipole is unchecked. Where two metals' barriers were calculated to differ by 0.65 eV or more, the measured difference was typically a third of that, so a ranking of metals is the calculation's, and may not hold in real contacts. The 25 electron barriers that were calculated at 0.6 eV or less, with 1.5 eV or more for holes, were 0.5 eV too low on average. About a fifth of the library was added after this comparison: most of its magnets, ordered alloys and semimetals, every crystal of over 24 atoms, and those with Pr, Nd or a noble gas. Eleven electron barriers with those metals, seven of them Cr's, were then 0.77 eV off, or 0.43 without Cr on BN, which was 2.2 eV too low. Three more were stopped unfinished.", "properties": {"electron barrier": {"bar": "missed, with an error in a change of substrate of 0.63 eV, against a bar of 0.40 and 1.31 for predicting no change", "least_change_taken_as_resolved": "0.65 eV"}, "hole barrier": {"bar": "missed, with an error in a change of substrate of 0.80 eV, against a bar of 0.40 and 1.71 for predicting no change", "least_change_taken_as_resolved": "0.8 eV"}}, "failed": {"a barrier's change between two metals on one substrate": "an error of 0.44 eV, against a bar of 0.40 and 0.38 for predicting no change", "work of separation": "an error in a change of 1.04 J/m², against a bar of 0.45 and 0.54 for predicting no change"}}, "known_limit": "Against measurements of liquid metals on crystals with a gap, this method's works of separation did worse than predicting no change. They are those of ideal, clean faces, and can be many times the measured ones, above all on diamond, SiC and nitrides. Our DFT code often warns that a k-mesh, which is shifted off Γ, lacks the crystal's symmetry. For 107 bulk crystals with that warning, the HSE06 gaps were within 0.1 eV of VASP's. Its effect on the slabs is untested.", "warnings": ["Nothing tests how far the two crystals would react in time, or whether this interface could be grown. Other faces, endings or oxygen contents can give very different values."], "substrate": {"formula": "SrSe", "space_group": "Fm-3m", "lattice_lengths_A": [6.251, 6.251, 6.251], "face": "(100)", "cells_in_the_ending": 1, "outer_planes_before_relaxing": "SrSe, SrSe at 3.1 Å", "on_the_relaxed_bare_face": "each element's outermost atom lies at a depth of 0.0 Å for Se and 0.1 Å for Sr", "hse06_gap_eV": 2.94, "r2scan_rvv10_gap_without_spin_orbit_coupling_eV": 2.6, "spin_orbit_coupling_included": true, "bare_ionisation_energy_eV": 4.91, "bare_electron_affinity_eV": 1.97}, "film": {"formula": "Rh", "space_group": "Fm-3m", "lattice_lengths_A": [3.795, 3.795, 3.795], "face": "(100)", "cells_in_the_ending": 1, "outer_planes_before_relaxing": "Rh, Rh at 1.9 Å", "note": "The lattice lengths are the unstrained crystal's, and the bare levels the strained film's.", "bare_work_function_eV": 5.15}, "fit": "5 cells of Rh(100) on 2 of SrSe(100), with [031] along [001], in 39.1 Å² and 59 atoms; the film is strained by +4.2% and +4.2% in the plane and −3.7% along its normal", "values": {"electron_barrier_eV": 0.87, "hole_barrier_eV": 2.07, "work_of_separation_J_per_m2": 1.68, "shortest_distance_across_A": 2.63, "interface_dipole_eV": 2.32}, "standard_errors": {}, "definitions": {"electron_barrier_eV": "The substrate's conduction edge less the Fermi level.", "hole_barrier_eV": "The Fermi level less the substrate's valence edge.", "work_of_separation_J_per_m2": "The energy to part the interface into two relaxed slabs, with the film still strained.", "shortest_distance_across_A": "The shortest distance between an atom of the substrate and one of the film.", "interface_dipole_eV": "How far joining raises the film's levels against the substrate's, from where a common vacuum level puts them."}, "search": ["the learned potential PET-MAD, with D3's dispersion, relaxed 32 placings, and has a work of separation of 1.68 J/m² for this one", "SrSe ends, before relaxing and in one cell of its face, in SrSe, SrSe at 3.1 Å"], "other_endings": [], "bonding": "shortest distance across 2.63 Å (Rh–Se, the film's atom first); contacts within 1.17 times their covalent radii and 0.7 Å of both atoms' shortest: Rh–Se 10.2 per nm² at 2.63–2.64 Å, Rh–Sr 12.8 per nm² at 2.75–3.14 Å", "structure": {"cell_A": [[4.42, 4.42, 0.0], [-4.42, 4.42, 0.0], [0.0, 0.0, 43.2]], "symbols": "Sr Se Sr Se Sr Se Sr Se Sr Se Sr Se Sr Se Sr Se Sr Se Sr Se Sr Se Sr Se Rh Rh Rh Rh Rh Rh Rh Rh Rh Rh Rh Rh Rh Rh Rh Rh Rh Rh Rh Rh Rh Rh Rh Rh Rh Rh Rh Rh Rh Rh Rh Rh Rh Rh Rh", "substrate_atoms": 24, "positions_from_the_learned_potential_A": [[2.21, 2.21, 7.3], [0.0, 0.0, 7.21], [-4.42, 4.43, 10.33], [2.21, 2.21, 10.36], [2.21, 2.21, 13.47], [0.0, 0.0, 13.47], [0.0, 0.0, 16.6], [2.21, 2.21, 16.6], [-2.21, 6.63, 19.72], [0.0, 8.84, 19.69], [0.01, 8.83, 22.76], [-2.2, 6.62, 22.96], [-2.21, 2.21, 7.3], [0.0, 4.42, 7.21], [0.0, 4.43, 10.33], [-2.21, 2.21, 10.36], [2.21, 6.63, 13.47], [-0.0, 4.42, 13.47], [-0.0, 4.42, 16.6], [2.21, 6.63, 16.6], [2.21, 6.63, 19.72], [0.0, 4.42, 19.68], [0.0, 4.41, 22.75], [2.22, 6.62, 22.96], [0.9, 7.06, 35.99], [-4.41, 4.41, 34.29], [-0.87, 1.76, 32.46], [-4.41, 4.42, 30.63], [-0.85, 1.77, 28.82], [-4.41, 4.41, 26.91], [-0.86, 1.81, 25.19], [-0.87, 1.76, 35.99], [-1.75, 3.53, 34.29], [-2.64, 5.3, 32.46], [-1.75, 3.53, 30.63], [-2.63, 5.28, 28.82], [-1.85, 3.53, 27.0], [-2.59, 5.29, 25.19], [0.02, 4.41, 35.99], [-0.87, 6.18, 34.29], [2.67, 3.53, 32.46], [-0.87, 6.18, 30.63], [2.66, 3.55, 28.82], [-0.88, 6.28, 27.0], [2.62, 3.54, 25.19], [2.67, 3.53, 35.99], [1.78, 5.3, 34.29], [0.9, 7.07, 32.46], [1.78, 5.3, 30.63], [0.88, 7.06, 28.82], [1.88, 5.3, 27.0], [0.89, 7.02, 25.19], [-2.64, 5.3, 35.99], [0.9, 2.65, 34.29], [0.01, 4.42, 32.46], [0.9, 2.65, 30.63], [0.02, 4.42, 28.74], [0.9, 2.55, 27.0], [0.02, 4.42, 25.5]], "relaxed_positions_A": [[2.21, 2.21, 7.3], [0.0, 0.0, 7.21], [-4.42, 4.43, 10.33], [2.21, 2.21, 10.36], [2.21, 2.21, 13.47], [0.0, 0.0, 13.47], [0.0, 0.0, 16.6], [2.21, 2.21, 16.6], [-2.21, 6.63, 19.73], [0.0, 8.84, 19.69], [0.01, 8.83, 22.77], [-2.2, 6.62, 22.95], [-2.21, 2.21, 7.3], [0.0, 4.42, 7.21], [0.0, 4.43, 10.33], [-2.21, 2.21, 10.36], [2.21, 6.63, 13.47], [0.0, 4.42, 13.47], [0.0, 4.42, 16.6], [2.21, 6.63, 16.6], [2.21, 6.63, 19.73], [0.0, 4.42, 19.67], [0.01, 4.41, 22.74], [2.22, 6.62, 22.95], [0.9, 7.06, 36.0], [-4.41, 4.41, 34.3], [-0.87, 1.76, 32.47], [-4.41, 4.41, 30.65], [-0.86, 1.77, 28.83], [-4.41, 4.41, 26.95], [-0.86, 1.8, 25.18], [-0.87, 1.76, 36.0], [-1.76, 3.53, 34.3], [-2.64, 5.3, 32.47], [-1.76, 3.53, 30.65], [-2.63, 5.28, 28.83], [-1.84, 3.53, 27.01], [-2.6, 5.29, 25.18], [0.01, 4.41, 36.0], [-0.87, 6.18, 34.3], [2.66, 3.53, 32.47], [-0.87, 6.18, 30.65], [2.66, 3.54, 28.83], [-0.87, 6.27, 27.01], [2.63, 3.54, 25.18], [2.67, 3.53, 36.0], [1.78, 5.3, 34.3], [0.9, 7.07, 32.47], [1.78, 5.3, 30.65], [0.88, 7.06, 28.83], [1.86, 5.29, 27.01], [0.89, 7.03, 25.18], [-2.64, 5.29, 36.0], [0.9, 2.64, 34.3], [0.01, 4.41, 32.47], [0.9, 2.65, 30.65], [0.01, 4.41, 28.78], [0.89, 2.56, 27.01], [0.01, 4.41, 25.48]], "largest_force_eV_per_A": 0.043}, "run_times": ["structure search with the learned potential PET-MAD and D3 (59 atoms): 78 s on 16 vCPUs (AMD EPYC).", "r²SCAN+rVV10 potentials and edges of a bulk crystal in our DFT code (2 atoms): 7 s on 16 vCPUs (Intel Xeon).", "HSE06 band edges of a bulk crystal in our DFT code (2 atoms): 6 s on 16 vCPUs (AMD EPYC).", "r²SCAN+rVV10 relaxation of a slab in our DFT code, 3 runs (24 to 59 atoms): 33 to 148 s each on 16 vCPUs (AMD EPYC).", "r²SCAN+rVV10 single point of a slab in our DFT code, 3 runs (24 to 59 atoms): 23 to 183 s each on 16 vCPUs (AMD EPYC, Intel Xeon)."]}